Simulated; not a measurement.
{"material": "Fm-3m BaS(100) on Fm-3m LiF(100)", "family": "junctions of semiconductors and insulators", "design": {"substrate": "LiF", "film": "BaS", "fit": 1}, "method": "One abrupt interface between two stoichiometric slabs in vacuum, at 0 K, with the film strained to the substrate. Indices are on the axes of each space group's standard setting. Each crystal was relaxed beforehand in r²SCAN+rVV10 in VASP. The learned potential PET-MAD ranked its faces and endings, and with D3 chose the arrangement, and but for magnetic metals and some other magnets set the film's thinning and inner displacements and each slab's far face, which DFT holds as they are. r²SCAN+rVV10 in our DFT code (PAW, 480 eV, dipole correction) relaxed up to 6 Å on each side of the interface, and the same atoms of each slab alone, for up to three pairs of endings. The values are those of the pair with the highest work of separation less the cost of its two cuts, which is the potential's less what the bare slabs gain in DFT. Band edges are those of the unstrained bulk crystals in HSE06, plus any spin–orbit shift from r²SCAN in VASP, lined up by the atoms' potentials in each slab's middle, and followed to the interface along any field there.", "check_against_measurements": {"summary": "The valence offsets were compared with published measurements on 103 pairs, whatever face was measured, and the conduction offsets on 40, many of them derived from measured gaps. They were 0.91 and 0.93 eV off (root mean square). Half of the valence offsets were within 0.38 eV, but 19 missed by over 1 eV, and the worst by 3.9 eV. Sorted afterwards, those with a face that is said to be made neutral by a partly filled plane, or with a warning of a field, did no better than predicting no change, and those with a gap of over 6 eV were about 1.2 eV off. The work and the dipole are unchecked. About a fifth of the library was added after this comparison: most of its magnets, ordered alloys and semimetals, every crystal of over 24 atoms, and those with Pr, Nd or a noble gas.", "properties": {"valence offset": {"bar": "missed, with a mean error in a change of 0.92 eV, against a bar of 0.35 and 1.76 for predicting no change", "least_change_taken_as_resolved": "0.95 eV"}, "conduction offset": {"bar": "missed, with a mean error in a change of 0.70 eV, against a bar of 0.35 and 1.42 for predicting no change", "least_change_taken_as_resolved": "0.95 eV"}}}, "known_limit": "Our DFT code often warns that a k-mesh, which is shifted off Γ, lacks the crystal's symmetry. For 107 bulk crystals with that warning, the HSE06 gaps were within 0.1 eV of VASP's. Its effect on the slabs is untested.", "warnings": ["Nothing tests how far the two crystals would react in time, or whether this interface could be grown. Other faces, endings or oxygen contents can give very different values."], "substrate": {"formula": "LiF", "space_group": "Fm-3m", "lattice_lengths_A": [3.966, 3.966, 3.966], "face": "(100)", "cells_in_the_ending": 1, "outer_planes_before_relaxing": "LiF, LiF at 2.0 Å", "on_the_relaxed_bare_face": "each element's outermost atom lies at a depth of 0.0 Å for F and 0.1 Å for Li", "hse06_gap_eV": 11.85, "r2scan_rvv10_gap_without_spin_orbit_coupling_eV": 10.43, "spin_orbit_coupling_included": false, "bare_ionisation_energy_eV": 9.3, "bare_electron_affinity_eV": -2.55}, "film": {"formula": "BaS", "space_group": "Fm-3m", "lattice_lengths_A": [6.388, 6.388, 6.388], "face": "(100)", "cells_in_the_ending": 1, "outer_planes_before_relaxing": "BaS, BaS at 3.2 Å", "on_the_relaxed_bare_face": "each element's outermost atom lies at a depth of 0.0 Å for Ba and 0.0 Å for S", "note": "The lattice lengths are the unstrained crystal's, and the bare levels the strained film's.", "hse06_gap_eV": 3.07, "r2scan_rvv10_gap_without_spin_orbit_coupling_eV": 2.5, "spin_orbit_coupling_included": true, "bare_ionisation_energy_eV": 4.81, "bare_electron_affinity_eV": 1.74}, "fit": "2 cells of BaS(100) on 5 of LiF(100), with [010] along [01-3], in 39.3 Å² and 114 atoms; the film is strained by −1.8% and −1.8% in the plane and +0.9% along its normal", "values": {"valence_offset_eV": 4.7, "conduction_offset_eV": -4.08, "work_of_separation_J_per_m2": 0.36, "shortest_distance_across_A": 2.56, "interface_dipole_eV": 0.21, "alignment": "straddling (type I), with the lower conduction edge in BaS and the higher valence edge in BaS"}, "standard_errors": {}, "definitions": {"valence_offset_eV": "The film's valence edge less the substrate's.", "conduction_offset_eV": "The film's conduction edge less the substrate's.", "work_of_separation_J_per_m2": "The energy to part the interface into two relaxed slabs, with the film still strained.", "shortest_distance_across_A": "The shortest distance between an atom of the substrate and one of the film.", "interface_dipole_eV": "How far joining raises the film's levels against the substrate's, from where a common vacuum level puts them."}, "search": ["the learned potential PET-MAD, with D3's dispersion, relaxed 32 placings, and has a work of separation of 0.72 J/m² for this one", "LiF ends, before relaxing and in one cell of its face, in LiF, LiF at 2.0 Å", "BaS ends, before relaxing and in one cell of its face, in BaS, BaS at 3.2 Å"], "other_endings": [], "bonding": "shortest distance across 2.56 Å (S–Li, the film's atom first); contacts within 1.17 times their covalent radii and 0.7 Å of both atoms' shortest: S–Li 2.5 per nm² at 2.56 Å, Ba–F 7.6 per nm² at 3.12–3.17 Å, Ba–Li 10.2 per nm² at 3.38–3.40 Å", "structure": {"cell_A": [[2.805, 5.609, 0.0], [-5.609, 2.805, 0.0], [0.0, 0.0, 48.0]], "symbols": "Li F Li F Li F Li F Li F Li F Li F Li F Li F Li F Li F Li F Li F Li F Li F Li F Li F Li F Li F Li F Li F Li F Li F Li F Li F Li F Li F Li F Li F Li F Li F Li F Li F Li F Li F Li F Li F Li F Li F Li F Li F Li F Li F Li F Li F Ba S Ba S Ba S Ba S Ba S Ba S Ba S Ba S Ba S Ba S Ba S Ba S", "substrate_atoms": 90, "positions_from_the_learned_potential_A": [[-2.8, 2.8, 6.62], [-1.4, 4.21, 6.54], [-1.4, 4.21, 8.56], [-2.8, 2.8, 8.57], [-2.8, 2.8, 10.56], [-1.4, 4.21, 10.56], [-1.4, 4.21, 12.54], [-2.8, 2.8, 12.54], [-2.8, 2.8, 14.52], [-1.4, 4.21, 14.52], [-1.4, 4.21, 16.51], [-2.8, 2.8, 16.51], [-2.8, 2.81, 18.46], [-1.4, 4.2, 18.53], [-1.39, 4.18, 20.47], [-2.78, 2.82, 20.51], [-2.81, 2.73, 22.38], [-1.47, 4.25, 22.66], [-2.8, 5.61, 6.62], [-1.4, 7.01, 6.54], [-1.4, 7.01, 8.56], [-2.8, 5.61, 8.57], [-2.8, 5.61, 10.56], [-1.4, 7.01, 10.56], [-1.4, 7.01, 12.54], [-2.8, 5.61, 12.54], [-2.8, 5.61, 14.52], [-1.4, 7.01, 14.52], [-1.4, 7.01, 16.51], [-2.8, 5.61, 16.51], [-2.81, 5.61, 18.46], [-1.4, 7.01, 18.51], [-1.4, 7.02, 20.42], [-2.83, 5.6, 20.5], [-2.8, 5.7, 22.36], [-1.4, 7.01, 22.33], [-2.8, 8.41, 6.62], [-4.2, 4.21, 6.54], [-4.2, 4.21, 8.56], [-5.61, 2.8, 8.57], [0.0, 0.0, 10.56], [-4.21, 4.21, 10.56], [-4.21, 4.21, 12.54], [0.0, 0.0, 12.54], [0.0, 0.0, 14.52], [-4.21, 4.21, 14.52], [-4.21, 4.21, 16.51], [0.0, 0.0, 16.51], [2.8, 5.61, 18.46], [-4.21, 4.21, 18.52], [-4.22, 4.24, 20.46], [-0.01, 0.03, 20.51], [-5.52, 2.8, 22.38], [-4.14, 4.18, 22.69], [0.0, 2.8, 6.62], [1.41, 4.21, 6.54], [1.41, 4.21, 8.56], [0.0, 2.8, 8.57], [-0.0, 2.8, 10.56], [1.4, 4.21, 10.56], [1.4, 4.21, 12.54], [-0.0, 2.8, 12.54], [-0.0, 2.8, 14.52], [1.4, 4.21, 14.52], [1.4, 4.21, 16.51], [-0.0, 2.8, 16.51], [-0.0, 2.81, 18.45], [1.4, 4.2, 18.52], [1.37, 4.2, 20.47], [-0.0, 2.8, 20.62], [-0.01, 2.82, 22.86], [1.43, 4.27, 22.66], [0.0, 5.61, 6.62], [-1.4, 1.4, 6.54], [-1.4, 1.4, 8.56], [0.0, 5.61, 8.57], [-0.0, 5.61, 10.56], [-1.4, 1.4, 10.56], [-1.4, 1.4, 12.54], [-0.0, 5.61, 12.54], [-0.0, 5.61, 14.52], [-1.4, 1.4, 14.52], [-1.4, 1.4, 16.51], [-0.0, 5.61, 16.51], [0.0, 5.61, 18.46], [-1.4, 1.41, 18.52], [-1.38, 1.42, 20.46], [0.01, 5.59, 20.5], [-0.08, 5.62, 22.36], [-1.44, 1.34, 22.69], [-1.43, 7.06, 41.46], [1.38, 5.66, 41.44], [1.38, 5.66, 38.29], [-1.43, 7.07, 38.3], [-1.43, 7.06, 35.06], [1.37, 5.66, 35.06], [1.37, 5.66, 31.84], [-1.43, 7.06, 31.84], [-1.43, 7.06, 28.59], [1.37, 5.66, 28.64], [1.37, 5.66, 25.34], [-1.43, 7.06, 25.53], [-0.03, 2.85, 41.46], [-2.83, 4.25, 41.44], [-2.83, 4.26, 38.29], [-0.03, 2.86, 38.3], [-0.03, 2.86, 35.06], [-2.83, 4.26, 35.06], [-2.83, 4.26, 31.84], [-0.03, 2.86, 31.84], [-0.03, 2.85, 28.58], [-2.83, 4.26, 28.64], [-2.83, 4.25, 25.34], [-0.03, 2.85, 25.49]], "relaxed_positions_A": [[-2.8, 2.8, 6.62], [-1.4, 4.21, 6.54], [-1.4, 4.21, 8.56], [-2.8, 2.8, 8.57], [-2.8, 2.8, 10.56], [-1.4, 4.21, 10.56], [-1.4, 4.21, 12.54], [-2.8, 2.8, 12.54], [-2.8, 2.8, 14.52], [-1.4, 4.21, 14.52], [-1.4, 4.21, 16.51], [-2.8, 2.8, 16.51], [-2.8, 2.81, 18.5], [-1.4, 4.21, 18.5], [-1.39, 4.18, 20.52], [-2.79, 2.81, 20.49], [-2.81, 2.73, 22.41], [-1.46, 4.23, 22.6], [-2.8, 5.61, 6.62], [-1.4, 7.01, 6.54], [-1.4, 7.01, 8.56], [-2.8, 5.61, 8.57], [-2.8, 5.61, 10.56], [-1.4, 7.01, 10.56], [-1.4, 7.01, 12.54], [-2.8, 5.61, 12.54], [-2.8, 5.61, 14.52], [-1.4, 7.01, 14.52], [-1.4, 7.01, 16.51], [-2.8, 5.61, 16.51], [-2.81, 5.6, 18.5], [-1.4, 7.01, 18.5], [-1.4, 7.02, 20.43], [-2.83, 5.6, 20.48], [-2.8, 5.68, 22.4], [-1.4, 7.01, 22.3], [-2.8, 8.41, 6.62], [-4.2, 4.21, 6.54], [-4.2, 4.21, 8.56], [-5.61, 2.8, 8.57], [0.0, 0.0, 10.56], [-4.21, 4.21, 10.56], [-4.21, 4.21, 12.54], [0.0, 0.0, 12.54], [0.0, 0.0, 14.52], [-4.21, 4.21, 14.52], [-4.21, 4.21, 16.51], [0.0, 0.0, 16.51], [2.8, 5.62, 18.5], [-4.21, 4.21, 18.5], [-4.23, 4.24, 20.52], [-0.01, 0.02, 20.49], [-5.53, 2.79, 22.42], [-4.15, 4.19, 22.62], [0.0, 2.8, 6.62], [1.41, 4.21, 6.54], [1.41, 4.21, 8.56], [0.0, 2.8, 8.57], [0.0, 2.8, 10.56], [1.4, 4.21, 10.56], [1.4, 4.21, 12.54], [0.0, 2.8, 12.54], [0.0, 2.8, 14.52], [1.4, 4.21, 14.52], [1.4, 4.21, 16.51], [0.0, 2.8, 16.51], [-0.0, 2.81, 18.5], [1.4, 4.21, 18.5], [1.37, 4.19, 20.52], [-0.0, 2.8, 20.52], [-0.0, 2.81, 22.95], [1.42, 4.26, 22.6], [0.0, 5.61, 6.62], [-1.4, 1.4, 6.54], [-1.4, 1.4, 8.56], [0.0, 5.61, 8.57], [0.0, 5.61, 10.56], [-1.4, 1.4, 10.56], [-1.4, 1.4, 12.54], [0.0, 5.61, 12.54], [0.0, 5.61, 14.52], [-1.4, 1.4, 14.52], [-1.4, 1.4, 16.51], [0.0, 5.61, 16.51], [0.01, 5.6, 18.5], [-1.4, 1.41, 18.5], [-1.37, 1.42, 20.52], [0.01, 5.59, 20.48], [-0.07, 5.62, 22.4], [-1.42, 1.35, 22.62], [-1.43, 7.05, 41.5], [1.38, 5.65, 41.49], [1.38, 5.66, 38.33], [-1.43, 7.06, 38.34], [-1.43, 7.06, 35.11], [1.37, 5.66, 35.11], [1.37, 5.66, 31.88], [-1.43, 7.06, 31.88], [-1.43, 7.06, 28.67], [1.37, 5.66, 28.65], [1.37, 5.66, 25.46], [-1.43, 7.06, 25.5], [-0.03, 2.85, 41.5], [-2.83, 4.25, 41.49], [-2.83, 4.26, 38.33], [-0.03, 2.86, 38.34], [-0.03, 2.85, 35.11], [-2.83, 4.26, 35.11], [-2.83, 4.26, 31.88], [-0.03, 2.85, 31.88], [-0.03, 2.85, 28.67], [-2.83, 4.26, 28.65], [-2.83, 4.25, 25.46], [-0.03, 2.85, 25.52]], "largest_force_eV_per_A": 0.046}, "run_times": ["structure search with the learned potential PET-MAD and D3 (114 atoms): 108 s on 16 vCPUs (AMD EPYC).", "r²SCAN+rVV10 potentials and edges of a bulk crystal in our DFT code, 2 runs (2 atoms): 4 to 5 s each on 16 vCPUs (AMD EPYC).", "HSE06 band edges of a bulk crystal in our DFT code, 2 runs (2 atoms): 4 to 8 s each on 16 vCPUs (AMD EPYC).", "r²SCAN+rVV10 relaxation of a slab in our DFT code, 3 runs (24 to 114 atoms): 20 to 377 s each on 16 vCPUs (AMD EPYC, Intel Xeon).", "r²SCAN+rVV10 single point of a slab in our DFT code, 3 runs (24 to 114 atoms): 30 to 84 s each on 16 vCPUs (AMD EPYC, Intel Xeon)."]}